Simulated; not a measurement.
{"property": "local vibrational modes of a defect", "host": "zinc-blende GaAs", "formula": "GaAs", "defect": "B on a site of Ga paired with Te on a site of As", "symbol": "B_Ga–Te_As", "charge": "+1", "space_group_of_the_host": "F-43m", "series": ["Local modes of B on a site of Ga paired with another defect, in zinc-blende GaAs", "Local modes of B_Ga–Te_As in zinc-blende GaAs, by charge", "Local modes of B_Ga–Te_As(+1) across hosts"], "method": "Every value is calculated by DFT, and not measured, in the plane-wave PAW program VASP 6.6.1, and is in the meta-GGA r²SCAN unless it's under another method's name. The cell has 64 sites, on the lattice of r²SCAN in our DFT code, with a shifted 2×2×2 k-mesh, a cutoff of 500 eV and the PAW files As_GW, B_GW, Ga_d_GW and Te_GW. Its charge has a uniform background, and its forces no correction for that. Each run began with a rough one in PBEsol, from neutral atoms, whose mismatch in charge can set off a BRMIX warning there. The form and spin that it starts from were the lowest at this charge in HSE06, in a search of many sites, shapes and spins in our DFT code, on an earlier build, in which this charge is stable for some Fermi levels. That leaves out states whose carrier spreads into the host's bands. Such a search misses a lower form in about 4% of cases. r²SCAN relaxed that start, and moved the light atom (B#1) by ±0.02 Å along three axes. The other force constants began as the perfect supercell's in r²SCAN, with guessed springs for new bonds. Those that a local mode needs were then calculated, by further moves along it, until at least 95% of it lay along calculated moves. That analysis is by our own code. To compare methods, r²SCAN, the screened hybrid HSE06 and the GGAs PBEsol and RPBE were each set to relax the defect in a cell of 64 sites with one k-point, and to move it there along the highest of those modes, up to three (only the highest of a degenerate set), allowing for a small change in their shape. All keep that one lattice. Each method's own would change its values. There is no dispersion term, spin–orbit coupling, temperature or zero-point expansion of the lattice.", "lab_check": "For modes of heavier atoms, r²SCAN passed a check against 45 measured lines in semiconductors, with none in an oxide. It found no mode for one. Its harmonic values of the rest were 2.0% off on average and 9% at worst, and its changes between defects in one host were 8% off, with the right sign in 269 of the 270 that were over 3%. HSE06 was about 2% off, and PBEsol and RPBE 3 to 4% too low. Over both H and heavier atoms, 45 isotope shifts were 4.6% off. Most of the measured lines were read in abstracts, reviews and tables, and no mode in a gap of the host's bands was among them.", "known_error": "No larger cell was tried in this host. In silicon, a cell of this size with this k-mesh mostly gave wavenumbers up to 3% lower than one of 216 sites, and another structure for H beside Pt or Ag. Harder PAW files at 950 eV changed 115 defects' modes by 0.5% on average and 7% at most. Moving every atom changed three defects' by at most 0.2%. A mode near a band's edge can count as local in one cell and not in another, and one can be missed if it's weakly localised, above all in a gap, or if it lies mostly on a displaced neighbour. Under 1,000 cm⁻¹ HSE06's values, which come from its forces, are now and then rough. ", "definitions": "A local mode here lies outside the perfect crystal's phonon bands (over 1% above their top, or in a gap and 2.5% clear of them), and has at least 30% of its kinetic energy on the light atoms and their neighbours. The defect's other atoms may have modes of their own, which are given apart, and only where they were calculated and lie over 2% above the bands. The point group is that of the atoms within about 3 Å of the defect, to 0.05 Å. Modes that it makes degenerate are given as one, at their mean, since the cell's shape and its k-points can split them, and can lower the point group too. Wavenumbers are harmonic unless they're called anharmonic, and are for each element's commonest isotope. Whether a mode shows in infrared absorption or Raman scattering isn't calculated. A light atom's force constants and own wavenumbers are with every other atom held, along its three principal axes, and aren't lines of a spectrum. Its quartiles are those of the wavenumbers among which its kinetic energy along that axis is shared once all atoms move. Inside the host's bands these are rough, since they rest mostly on the perfect crystal's force constants, and are no sharp lines. A small v is a vacancy.", "structure_in_r²SCAN": {"shape": "One B lies on a 4-fold site of Ga, with 3 As at 2.15 Å and 1 Te at 2.40 Å. One Te lies on a 4-fold site of As, with 1 B at 2.40 Å and 3 Ga at 2.72 Å. Those two atoms are 2.40 Å apart.", "point_group": "C3v", "atoms_Å": {"B#1": "0.000 0.000 0.000", "As#2": "1.186 -1.188 -1.345", "As#3": "-1.345 -1.187 1.187", "As#4": "1.186 1.345 1.188", "Te#5": "-1.386 1.385 -1.385"}, "largest_force_left_eV/Å": 0.004}, "electrons_in_r²SCAN": {"net_spin_μB": 0, "least_gap_within_one_spin_at_the_k_point_eV": 1.62, "energies_of_other_net_spins_above_it_unrelaxed_with_64_sites_and_one_k_point_eV": {"2 μB": 1.56}}, "top_of_the_host's_phonon_bands_in_r²SCAN": "285 cm⁻¹, from the force constants of a perfect cell of 216 sites. Those lack the long-range field of the longest longitudinal optical waves, which may lie higher, or in a gap. Without that field a gap among the optical bands can also close, and a mode in it then isn't listed.", "local_modes": [{"r²SCAN_wavenumber_cm⁻¹": 521, "degeneracy": 2, "split_in_this_cell_into_cm⁻¹": [521, 521], "lies": "83% above the host's phonon bands", "shares_of_its_kinetic_energy": {"B#1": 0.93, "As#2": 0.02, "As#3": 0.02, "As#4": 0.02}, "isotopes_in_r²SCAN": [{"change": "¹⁰B in place of ¹¹B at B#1", "wavenumber_cm⁻¹": 545, "shift_cm⁻¹": 23.7}], "by_method_with_64_sites_and_one_k_point_cm⁻¹": {"r²SCAN": 537, "HSE06": 550, "PBEsol": 530, "RPBE": 546}, "methods'_range_as_%_of_their_mean": 3.7}, {"r²SCAN_wavenumber_cm⁻¹": 425, "degeneracy": 1, "lies": "49% above the host's phonon bands", "shares_of_its_kinetic_energy": {"B#1": 0.93}, "moves_for_a_longest_of_1": {"B#1": "0.58 -0.58 0.58", "As#4": "-0.03 0.01 -0.03"}, "changes_of_bonds_with_those_moves": {"B#1–As#4": -0.31, "B#1–As#2": -0.31, "B#1–As#3": -0.31, "B#1–Te#5": 1.02}, "direction_of_B#1's_move": "0° from a ⟨111⟩ direction", "isotopes_in_r²SCAN": [{"change": "¹⁰B in place of ¹¹B at B#1", "wavenumber_cm⁻¹": 444, "shift_cm⁻¹": 19.2}], "by_method_with_64_sites_and_one_k_point_cm⁻¹": {"r²SCAN": 431, "HSE06": 447, "PBEsol": 431, "RPBE": 445}, "methods'_range_as_%_of_their_mean": 3.7}], "light_atoms_in_r²SCAN": [{"atom": "B#1", "neighbours_Å": {"As#4": 2.151, "As#2": 2.151, "As#3": 2.151, "Te#5": 2.399}, "principal_axes": [{"axis": "-0.12 -0.76 -0.64", "force_constant_eV/Å²": 10.3, "own_wavenumber_cm⁻¹": 505, "quartiles_cm⁻¹": [520, 520, 520]}, {"axis": "0.81 0.30 -0.51", "force_constant_eV/Å²": 10.3, "own_wavenumber_cm⁻¹": 505, "quartiles_cm⁻¹": [520, 520, 520]}, {"axis": "0.58 -0.58 0.58", "force_constant_eV/Å²": 6.87, "own_wavenumber_cm⁻¹": 412, "quartiles_cm⁻¹": [420, 420, 420]}]}], "bonds_by_method_with_64_sites_and_one_k_point_Å": {"mean from B#1 to As#4, As#2 and As#3": {"r²SCAN": 2.15, "HSE06": 2.142, "PBEsol": 2.143, "RPBE": 2.138}}, "host_crystal": {"primitive_cell_Å": ["2.8340 -2.8341 0.0000", "-2.8340 0.0000 -2.8340", "2.8340 2.8341 0.0000"], "supercell_matrices": {"64 sites": [[2, 4, 2], [2, 0, 2], [2, 0, -2]]}}, "run_times": ["r²SCAN relaxation, force constants and local modes, in VASP, in the small cell, on a 2×2×2 k-mesh (64 atoms): 3,236 s on 32 vCPUs (AMD EPYC).", "r²SCAN relaxation and displacements, in VASP, in the small cell (64 atoms): 1,022 s on 16 vCPUs (Intel Xeon).", "HSE06 relaxation and displacements, in VASP, in the small cell (64 atoms): 1,414 s on 32 vCPUs (AMD EPYC).", "PBEsol relaxation and displacements, in VASP, in the small cell (64 atoms): 348 s on 16 vCPUs (AMD EPYC).", "RPBE relaxation and displacements, in VASP, in the small cell (64 atoms): 370 s on 16 vCPUs (Intel Xeon).", "r²SCAN single point at another spin, in VASP, in the small cell (64 atoms): 126 s on 32 vCPUs (Intel Xeon)."]}